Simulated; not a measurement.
{"formula": "V12NiPt3", "space_group": "Pmmm", "property": "plasma frequency and Fermi velocity", "method": {"name": "r²SCAN", "program": "The DFT code and BoltzTraP2 26.3.1", "known_error": "In our tests on 28 metals, its plasma frequencies missed the measured ones by 13% in the median and were mostly too high, most of all in the magnets Fe and FeSn, at 1.7 and 2.6 times the measured."}, "notes": ["BoltzTraP2 interpolated the bands from 5293 irreducible k-points. The sums over the Fermi surface are at 300 K, without spin–orbit coupling, averaged over magnetic domains. The plasma frequency is Drude's, unscreened. All electrons are taken to have one mean free path λ, which isn't calculated. Correlations that make electrons heavier are left out.", "These are the figures of the magnetic order that is given, and can change much with that order.", "The remaining notes are on the crystal's structure and ground state.", "r²SCAN can give a metal moments that are too large, or that the real one lacks, and can choose the wrong order."], "caution": "The crystal's structure or ground state is in some doubt; see the notes after the results.", "values": {"plasma_frequency_eV": 2.19, "rms_fermi_velocity_1e5_m_per_s": 1.53, "resistivity_times_mean_free_path_1e-16_ohm_m2": 17.8, "lowest_plasma_frequency_eV": 2.0, "highest_plasma_frequency_eV": 2.35, "resistivity_times_mean_free_path_along_best_axis_1e-16_ohm_m2": 16.0, "resistivity_times_mean_free_path_along_worst_axis_1e-16_ohm_m2": 21.0}, "structure": {"cell": {"a": 4.761, "b": 4.761, "c": 9.512}, "sites": [["V", "2i", 0.2555, 0, 0], ["V", "2j", 0.2513, 0, 0.5], ["V", "2r", 0, 0.5, 0.1221], ["V", "2r", 0, 0.5, 0.3736], ["V", "4v", 0.5, 0.2529, 0.2447], ["Ni", "1f", 0.5, 0.5, 0], ["Pt", "1h", 0.5, 0.5, 0.5], ["Pt", "2q", 0, 0, 0.2494]], "relaxed_in": "r²SCAN", "starting_structure": "a guess, made by putting other elements into another crystal's structure, and relaxing or resizing it with learned potentials"}, "ground_state": {"method": "r²SCAN", "program": "dft", "energy_above_hull_meV_per_atom": 16, "magnetic_order": "antiferromagnetic"}, "notes_on_the_results": {"notes": ["The plasma frequency is 2.35 eV along b, 2.20 along a and 2.00 along c, with a root mean square of 2.19. On their own k-mesh, these sums have 1.05 states per eV and atom at the Fermi level.", "The resistivity times λ is 16.0 × 10⁻¹⁶ Ω m² along b, 17.2 along a and 21.0 along c, with a harmonic mean of 17.8.", "The remaining notes are on the crystal's structure and ground state.", "In its magnetic order, a distortion shifts atoms by up to 0.01 Å, which is averaged out in the structure that is given."]}, "run_times": {"this_property": ["r²SCAN single point with band energies, 26 runs (16 atoms, 448 k-points, spin-polarised): from 83 s (bands at 112 k-points) to 7.3 min (bands at 407 k-points) on 16 vCPUs, summing to 64 min.", "BoltzTraP2, band interpolation and Boltzmann transport, 4 runs (16 atoms, 26 bands): from 4 s (112 irreducible k-points) to 25 s (1,901 irreducible k-points) on 4 vCPUs (AMD EPYC), summing to 41 s.", "BoltzTraP2, band interpolation and Boltzmann transport (16 atoms, 26 bands, 5,293 irreducible k-points): 2.1 min on 32 vCPUs (AMD EPYC).", "Together these used 18 vCPU-hours."]}}